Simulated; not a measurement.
{"material": "F-43m GaSb(100) on I-42m Cu₂HgSiTe₄(001)", "family": "junctions of semiconductors and insulators", "design": {"substrate": "Cu2HgSiTe4", "film": "GaSb", "fit": 1}, "method": "One abrupt interface between two stoichiometric slabs in vacuum, at 0 K, with the film strained to the substrate. Indices are on the axes of each space group's standard setting. Each crystal was relaxed beforehand in r²SCAN+rVV10 in VASP. The learned potential PET-MAD ranked its faces and endings, and with D3 chose the arrangement, and but for magnetic metals and some other magnets set the film's thinning and inner displacements and each slab's far face, which DFT holds as they are. r²SCAN+rVV10 in our DFT code (PAW, 480 eV, dipole correction) relaxed up to 6 Å on each side of the interface, and the same atoms of each slab alone, for up to three pairs of endings. The values are those of the pair with the highest work of separation less the cost of its two cuts, which is the potential's less what the bare slabs gain in DFT. Band edges are those of the unstrained bulk crystals in HSE06, plus any spin–orbit shift from r²SCAN in VASP, lined up by the atoms' potentials in each slab's middle, and followed to the interface along any field there.", "check_against_measurements": {"summary": "The valence offsets were compared with published measurements on 103 pairs, whatever face was measured, and the conduction offsets on 40, many of them derived from measured gaps. They were 0.91 and 0.93 eV off (root mean square). Half of the valence offsets were within 0.38 eV, but 19 missed by over 1 eV, and the worst by 3.9 eV. Sorted afterwards, those with a face that is said to be made neutral by a partly filled plane, or with a warning of a field, did no better than predicting no change, and those with a gap of over 6 eV were about 1.2 eV off. The work and the dipole are unchecked. About a fifth of the library was added after this comparison: most of its magnets, ordered alloys and semimetals, every crystal of over 24 atoms, and those with Pr, Nd or a noble gas.", "properties": {"valence offset": {"bar": "missed, with a mean error in a change of 0.92 eV, against a bar of 0.35 and 1.76 for predicting no change", "least_change_taken_as_resolved": "0.95 eV"}, "conduction offset": {"bar": "missed, with a mean error in a change of 0.70 eV, against a bar of 0.35 and 1.42 for predicting no change", "least_change_taken_as_resolved": "0.95 eV"}}}, "warnings": ["Spin–orbit coupling may close or invert Cu₂HgSiTe₄'s gap, which these edges don't allow for, so they may be out by a few tenths of an eV.", "Nothing tests how far the two crystals would react in time, or whether this interface could be grown. Other faces, endings or oxygen contents can give very different values."], "caution": "Some of these results are doubtful; see the notes after them.", "substrate": {"formula": "Cu2HgSiTe4", "space_group": "I-42m", "lattice_lengths_A": [6.121, 6.121, 11.793], "face": "(001)", "cells_in_the_ending": 1, "outer_planes_before_relaxing": "Cu, Te₂ at 1.4 Å, HgSi at 2.9 Å (the cut goes through a plane of Cu₂, and leaves it partly filled, with Cu)", "on_the_relaxed_bare_face": "each element's outermost atom lies at a depth of 0.0 Å for Cu, 0.0 Å for Te, 1.6 Å for Hg and 1.7 Å for Si", "hse06_gap_eV": 0.69, "r2scan_rvv10_gap_without_spin_orbit_coupling_eV": 0.3, "spin_orbit_coupling_included": true, "bare_ionisation_energy_eV": 4.79, "bare_electron_affinity_eV": 4.1}, "film": {"formula": "GaSb", "space_group": "F-43m", "lattice_lengths_A": [6.11, 6.11, 6.11], "face": "(100)", "cells_in_the_ending": 2, "outer_planes_before_relaxing": "Ga, Sb₂ at 1.5 Å", "on_the_relaxed_bare_face": "each element's outermost atom lies at a depth of 0.0 Å for Ga and 0.1 Å for Sb", "note": "The lattice lengths are the unstrained crystal's, and the bare levels the strained film's.", "hse06_gap_eV": 0.61, "r2scan_rvv10_gap_without_spin_orbit_coupling_eV": 0.49, "spin_orbit_coupling_included": true, "bare_ionisation_energy_eV": 4.34, "bare_electron_affinity_eV": 3.72}, "fit": "2 cells of GaSb(100) on 1 of Cu₂HgSiTe₄(001), with [001] along [100], in 37.5 Å² and 64 atoms; the film is strained by +0.2% and +0.2% in the plane and +0.0% along its normal", "values": {"valence_offset_eV": 1.0, "conduction_offset_eV": 0.92, "work_of_separation_J_per_m2": 1.06, "shortest_distance_across_A": 2.51, "interface_dipole_eV": 0.55, "alignment": "a broken gap (type III), with the lower conduction edge in Cu₂HgSiTe₄ and the higher valence edge in GaSb"}, "standard_errors": {"valence_offset_eV": 0.2, "conduction_offset_eV": 0.2, "interface_dipole_eV": 0.2}, "definitions": {"valence_offset_eV": "The film's valence edge less the substrate's.", "conduction_offset_eV": "The film's conduction edge less the substrate's.", "work_of_separation_J_per_m2": "The energy to part the interface into two relaxed slabs, with the film still strained.", "shortest_distance_across_A": "The shortest distance between an atom of the substrate and one of the film.", "interface_dipole_eV": "How far joining raises the film's levels against the substrate's, from where a common vacuum level puts them.", "standard_errors": "Rough allowances for tied endings, a field in a slab, charge in r²SCAN's bands or a semimetal's gap on the k-mesh. They aren't statistical, and leave out the method's own error."}, "search": ["the learned potential PET-MAD, with D3's dispersion, relaxed 32 placings of 2 pairs of endings, and has a work of separation of 1.05 J/m² for this one", "Cu₂HgSiTe₄ ends, before relaxing and in one cell of its face, in Cu, Te₂ at 1.4 Å, HgSi at 2.9 Å (the cut goes through a plane of Cu₂, and leaves it partly filled, with Cu)", "GaSb(100) is made neutral by a partly filled outer plane, and ends, before relaxing and in 2 cells of its face, in Ga, Sb₂ at 1.5 Å"], "other_endings": ["in the same DFT with GaSb ending in Sb, Ga₂ at 1.5 Å, which ranks 0.69 J/m² behind: valence offset +0.73 eV, conduction offset +0.65 eV, dipole +0.88 eV and work of separation 0.60 J/m², with a bare ionisation energy of 4.94 eV for GaSb and Ga–Cu nearest across (its joined cell's furthest atom, of Cu, moved 0.61 Å; less sure, for a field in a slab, charge in r²SCAN's own bands, states deep in a bare slab's gap and a rearranged bare slab)"], "bonding": "shortest distance across 2.51 Å (Sb–Cu, the film's atom first); contacts within 1.17 times their covalent radii and 0.7 Å of both atoms' shortest: Sb–Cu 5.3 per nm² at 2.51 Å, Ga–Te 5.3 per nm² at 2.79 Å", "structure": {"cell_A": [[6.121, 0.0, 0.0], [0.0, 6.121, 0.0], [0.0, 0.0, 60.48]], "symbols": "Cu Te Te Hg Si Te Te Cu Cu Te Te Hg Si Te Te Cu Cu Te Te Hg Si Te Te Cu Cu Te Te Hg Si Te Te Cu Ga Sb Sb Ga Ga Sb Sb Ga Ga Sb Sb Ga Ga Sb Sb Ga Ga Sb Sb Ga Ga Sb Sb Ga Ga Sb Sb Ga Ga Sb Sb Ga", "substrate_atoms": 32, "positions_from_the_learned_potential_A": [[3.06, 0.05, 7.53], [1.2, 4.62, 7.55], [4.97, 1.53, 7.55], [3.05, 3.05, 9.05], [6.12, 6.12, 9.22], [4.69, 4.71, 10.77], [1.43, 1.41, 10.78], [6.12, 3.06, 12.12], [3.06, 6.12, 12.12], [4.46, 1.66, 13.47], [1.66, 4.46, 13.47], [0.0, 0.0, 15.07], [3.06, 3.06, 15.07], [1.66, 1.66, 16.67], [4.46, 4.46, 16.67], [3.06, 0.0, 18.02], [0.0, 3.06, 18.02], [1.4, 4.72, 19.37], [4.72, 1.4, 19.37], [3.06, 3.06, 20.97], [0.0, 0.0, 20.97], [4.72, 4.72, 22.56], [1.4, 1.4, 22.56], [6.12, 3.06, 23.92], [3.06, 6.12, 23.92], [4.45, 1.68, 25.28], [1.68, 4.44, 25.28], [6.12, 6.12, 26.79], [3.06, 3.05, 26.9], [1.61, 1.63, 28.47], [4.52, 4.47, 28.47], [0.0, 3.05, 29.87], [0.0, 3.03, 52.95], [1.77, 1.27, 52.85], [4.36, 4.8, 52.85], [6.12, 6.1, 51.25], [3.06, 3.04, 51.25], [1.52, 4.56, 49.68], [4.6, 1.52, 49.68], [6.12, 3.04, 48.16], [3.06, 6.1, 48.16], [1.53, 1.51, 46.63], [4.59, 4.57, 46.63], [6.12, 6.1, 45.11], [3.06, 3.04, 45.11], [1.53, 4.57, 43.58], [4.59, 1.51, 43.58], [6.12, 3.04, 42.05], [3.06, 6.1, 42.05], [1.53, 1.51, 40.53], [4.59, 4.57, 40.53], [6.12, 6.1, 39.0], [3.06, 3.04, 39.0], [1.53, 4.57, 37.47], [4.59, 1.51, 37.47], [6.12, 3.04, 35.95], [3.06, 6.1, 35.95], [1.55, 1.53, 34.43], [4.57, 4.56, 34.43], [6.12, 6.11, 32.94], [3.06, 3.04, 32.85], [1.39, 4.51, 31.37], [4.73, 1.58, 31.37], [3.06, 6.11, 30.17]], "relaxed_positions_A": [[3.06, 0.05, 7.53], [1.2, 4.62, 7.55], [4.97, 1.53, 7.55], [3.05, 3.05, 9.05], [6.12, 6.12, 9.22], [4.69, 4.71, 10.77], [1.43, 1.41, 10.78], [6.12, 3.06, 12.12], [3.06, 6.12, 12.12], [4.46, 1.66, 13.47], [1.66, 4.46, 13.47], [0.0, 0.0, 15.07], [3.06, 3.06, 15.07], [1.66, 1.66, 16.67], [4.46, 4.46, 16.67], [3.06, 0.0, 18.02], [0.0, 3.06, 18.02], [1.4, 4.72, 19.37], [4.72, 1.4, 19.37], [3.06, 3.06, 20.97], [0.0, 0.0, 20.97], [4.72, 4.72, 22.56], [1.4, 1.4, 22.56], [6.12, 3.06, 23.92], [3.06, 6.12, 23.92], [4.46, 1.67, 25.27], [1.67, 4.44, 25.27], [6.12, 6.12, 26.8], [3.06, 3.05, 26.91], [1.6, 1.63, 28.47], [4.53, 4.48, 28.47], [0.0, 3.05, 29.86], [0.01, 3.04, 52.94], [1.77, 1.28, 52.84], [4.36, 4.8, 52.84], [6.12, 6.11, 51.23], [3.06, 3.05, 51.24], [1.53, 4.57, 49.66], [4.6, 1.52, 49.66], [6.12, 3.05, 48.15], [3.06, 6.11, 48.15], [1.53, 1.52, 46.62], [4.59, 4.58, 46.62], [6.12, 6.11, 45.09], [3.06, 3.05, 45.09], [1.53, 4.58, 43.57], [4.59, 1.52, 43.57], [6.12, 3.05, 42.04], [3.06, 6.11, 42.04], [1.53, 1.52, 40.51], [4.59, 4.58, 40.51], [6.12, 6.11, 38.99], [3.06, 3.05, 38.99], [1.53, 4.58, 37.46], [4.59, 1.52, 37.46], [6.12, 3.05, 35.93], [3.06, 6.11, 35.93], [1.55, 1.53, 34.41], [4.58, 4.56, 34.41], [6.12, 6.11, 32.94], [3.06, 3.05, 32.84], [1.39, 4.51, 31.36], [4.74, 1.59, 31.36], [3.06, 6.11, 30.19]], "largest_force_eV_per_A": 0.016}, "notes_on_the_results": {"known_limit": "Our DFT code often warns that a k-mesh, which is shifted off Γ, lacks the crystal's symmetry. For 107 bulk crystals with that warning, the HSE06 gaps were within 0.1 eV of VASP's. Its effect on the slabs is untested. ", "warnings": ["Cu₂HgSiTe₄'s bare levels, and so the dipole, are those of its partly filled plane, and may be far from a real surface's. So may the line-up, where the crystals hardly bond.", "GaSb's bare levels, and so the dipole, are those of its partly filled plane, and may be far from a real surface's. So may the line-up, where the crystals hardly bond.", "In r²SCAN's narrower gaps the two crystals' bands overlap, so charge that passes between them may make the offsets too small.", "Alone, the slab of Cu₂HgSiTe₄ has rearranged, moving an atom of Cu by 1.3 Å. Its bare levels are that slab's, and the work is measured against it.", "Alone, the slab of GaSb has rearranged, moving an atom of Ga by 1.3 Å. Its bare levels are that slab's, and the work is measured against it."]}, "run_times": ["structure search with the learned potential PET-MAD and D3 (64 atoms): 134 s on 16 vCPUs (AMD EPYC).", "r²SCAN+rVV10 potentials and edges of a bulk crystal in our DFT code, 2 runs (2 to 8 atoms): 4 to 10 s each on 16 vCPUs (AMD EPYC).", "HSE06 band edges of a bulk crystal in our DFT code, 2 runs (2 to 8 atoms): 8 to 24 s each on 16 vCPUs (AMD EPYC).", "r²SCAN+rVV10 relaxation of a slab in our DFT code, 5 runs (32 to 64 atoms): 59 to 286 s each on 16 vCPUs (Intel Xeon).", "r²SCAN+rVV10 single point of a slab in our DFT code, 5 runs (32 to 64 atoms): 28 to 134 s each on 16 vCPUs (AMD EPYC, Intel Xeon)."]}